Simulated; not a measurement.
{"material": "R-3m Bi₃Se₄(0001) on P4/nmm SnO(001)", "family": "metals on semiconductors and insulators", "design": {"substrate": "SnO", "film": "Bi3Se4", "fit": 1}, "method": "One abrupt interface between two stoichiometric slabs in vacuum, at 0 K, with the film strained to the substrate. Indices are on the axes of each space group's standard setting. Each crystal was relaxed beforehand in r²SCAN+rVV10 in VASP. The learned potential PET-MAD ranked its faces and endings, and with D3 chose the arrangement, and but for magnetic metals and some other magnets set the film's thinning and inner displacements and each slab's far face, which DFT holds as they are. r²SCAN+rVV10 in our DFT code (PAW, 480 eV, dipole correction) relaxed up to 6 Å on each side of the interface, and the same atoms of each slab alone, for up to three pairs of endings. The values are those of the pair with the highest work of separation less the cost of its two cuts, which is the potential's less what the bare slabs gain in DFT. Band edges are those of the unstrained bulk crystals in HSE06, plus any spin–orbit shift from r²SCAN in VASP, lined up by the atoms' potentials in each slab's middle, and followed to the interface along any field there.", "check_against_measurements": {"summary": "The barriers were compared with published measurements on 249 pairs, whatever face was measured and with a pair's two barriers related by its measured gap, and were 0.45 eV off for electrons and 0.53 for holes (root mean square), with the largest misses on wide gaps. Their differences between two substrates under one metal beat predicting none, though for electrons only narrowly without the gaps of over 5 eV, but those between two metals on one substrate didn't: they were 0.44 eV off against 0.38, though 70% of those measured at 0.2 eV or more had the right sign. The works were compared with those of 62 pairs, mostly from liquid drops on ceramics or glass and then raised by 28% (the median by which the solid metals' calculated surface energies exceed their liquids' measured surface tensions), and were 0.76 J/m² too high on average, most of all on nitrides, SiC and diamond, and their differences were worse than predicting none (1.04 against 0.54 J/m²). The dipole is unchecked. Where two metals' barriers were calculated to differ by 0.65 eV or more, the measured difference was typically a third of that, so a ranking of metals is the calculation's, and may not hold in real contacts. The 25 electron barriers that were calculated at 0.6 eV or less, with 1.5 eV or more for holes, were 0.5 eV too low on average. About a fifth of the library was added after this comparison: most of its magnets, ordered alloys and semimetals, every crystal of over 24 atoms, and those with Pr, Nd or a noble gas. Eleven electron barriers with those metals, seven of them Cr's, were then 0.77 eV off, or 0.43 without Cr on BN, which was 2.2 eV too low. Three more were stopped unfinished.", "properties": {"electron barrier": {"bar": "missed, with an error in a change of substrate of 0.63 eV, against a bar of 0.40 and 1.31 for predicting no change", "least_change_taken_as_resolved": "0.65 eV"}, "hole barrier": {"bar": "missed, with an error in a change of substrate of 0.80 eV, against a bar of 0.40 and 1.71 for predicting no change", "least_change_taken_as_resolved": "0.8 eV"}}, "failed": {"a barrier's change between two metals on one substrate": "an error of 0.44 eV, against a bar of 0.40 and 0.38 for predicting no change", "work of separation": "an error in a change of 1.04 J/m², against a bar of 0.45 and 0.54 for predicting no change"}}, "known_limit": "Against measurements of liquid metals on crystals with a gap, this method's works of separation did worse than predicting no change. They are those of ideal, clean faces, and can be many times the measured ones, above all on diamond, SiC and nitrides.", "warnings": ["Nothing tests how far the two crystals would react in time, or whether this interface could be grown. Other faces, endings or oxygen contents can give very different values."], "caution": "Some of these results are doubtful; see the notes after them.", "substrate": {"formula": "SnO", "space_group": "P4/nmm", "lattice_lengths_A": [3.797, 3.797, 4.771], "face": "(001)", "cells_in_the_ending": 1, "outer_planes_before_relaxing": "Sn, O₂ at 1.2 Å, Sn at 2.3 Å", "on_the_relaxed_bare_face": "each element's outermost atom lies at a depth of 0.0 Å for Sn and 1.2 Å for O", "hse06_gap_eV": 0.24, "r2scan_rvv10_gap_without_spin_orbit_coupling_eV": -0.01, "spin_orbit_coupling_included": true, "bare_ionisation_energy_eV": 4.37, "bare_electron_affinity_eV": 4.13}, "film": {"formula": "Bi3Se4", "space_group": "R-3m", "lattice_lengths_A": [4.327, 4.327, 37.874], "face": "(0001)", "cells_in_the_ending": 1, "outer_planes_before_relaxing": "Se, Bi at 1.4 Å", "on_the_relaxed_bare_face": "each element's outermost atom lies at a depth of 0.0 Å for Se and 1.3 Å for Bi", "note": "The lattice lengths are the unstrained crystal's, and the bare levels the strained film's.", "bare_work_function_eV": 4.76}, "fit": "7 cells of Bi₃Se₄(0001) on 8 of SnO(001), with [10-10] along [100], in 115.4 Å² and 209 atoms; the film is strained by +1.3% and +0.3% in the plane and −1.2% along its normal", "values": {"electron_barrier_eV": 0.09, "hole_barrier_eV": 0.15, "work_of_separation_J_per_m2": 0.28, "shortest_distance_across_A": 3.75, "interface_dipole_eV": 0.54}, "standard_errors": {}, "definitions": {"electron_barrier_eV": "The substrate's conduction edge less the Fermi level.", "hole_barrier_eV": "The Fermi level less the substrate's valence edge.", "work_of_separation_J_per_m2": "The energy to part the interface into two relaxed slabs, with the film still strained.", "shortest_distance_across_A": "The shortest distance between an atom of the substrate and one of the film.", "interface_dipole_eV": "How far joining raises the film's levels against the substrate's, from where a common vacuum level puts them."}, "search": ["the learned potential PET-MAD, with D3's dispersion, relaxed 32 placings, and has a work of separation of 0.23 J/m² for this one", "SnO ends, before relaxing and in one cell of its face, in Sn, O₂ at 1.2 Å, Sn at 2.3 Å", "Bi₃Se₄ ends, before relaxing and in one cell of its face, in Se, Bi at 1.4 Å"], "other_endings": [], "bonding": "shortest distance across 3.75 Å (Se–Sn, the film's atom first); contacts within 1.17 times their covalent radii and 0.7 Å of both atoms' shortest: none", "structure": {"cell_A": [[-7.594, 0.0, 0.0], [-3.797, -15.189, 0.0], [0.0, 0.0, 48.0]], "symbols": "Sn O O Sn Sn O O Sn Sn O O Sn Sn O O Sn Sn O O Sn Sn O O Sn Sn O O Sn Sn O O Sn Sn O O Sn Sn O O Sn Sn O O Sn Sn O O Sn Sn O O Sn Sn O O Sn Sn O O Sn Sn O O Sn Sn O O Sn Sn O O Sn Sn O O Sn Sn O O Sn Sn O O Sn Sn O O Sn Sn O O Sn Sn O O Sn Sn O O Sn Sn O O Sn Sn O O Sn Sn O O Sn Sn O O Sn Sn O O Sn Sn O O Sn Sn O O Sn Sn O O Sn Sn O O Sn Sn O O Sn Sn O O Sn Sn O O Sn Sn O O Sn Sn O O Sn Sn O O Sn Se Bi Se Bi Se Bi Se Se Bi Se Bi Se Bi Se Se Bi Se Bi Se Bi Se Se Bi Se Bi Se Bi Se Se Bi Se Bi Se Bi Se Se Bi Se Bi Se Bi Se Se Bi Se Bi Se Bi Se", "substrate_atoms": 160, "positions_from_the_learned_potential_A": [[-7.6, -9.49, 6.65], [-7.6, -11.39, 7.81], [-5.7, -9.49, 7.81], [-5.7, -11.39, 8.96], [-7.59, -9.49, 11.55], [-7.59, -11.39, 12.7], [-5.7, -9.49, 12.7], [-5.7, -11.39, 13.86], [-7.59, -9.49, 16.32], [-7.59, -11.39, 17.47], [-5.7, -9.49, 17.47], [-5.7, -11.39, 18.63], [-7.59, -9.49, 21.09], [-7.59, -11.39, 22.25], [-5.7, -9.49, 22.25], [-5.7, -11.39, 23.4], [-7.59, -9.48, 26.01], [-7.59, -11.39, 27.13], [-5.69, -9.5, 27.14], [-5.7, -11.39, 28.31], [-7.6, -5.69, 6.65], [-7.6, -7.59, 7.81], [-5.7, -5.69, 7.81], [-5.7, -7.59, 8.96], [-7.59, -5.7, 11.55], [-7.59, -7.59, 12.7], [-5.7, -5.7, 12.7], [-5.7, -7.59, 13.86], [-7.59, -5.7, 16.32], [-7.59, -7.59, 17.47], [-5.7, -5.7, 17.47], [-5.7, -7.59, 18.63], [-7.59, -5.7, 21.09], [-7.59, -7.59, 22.25], [-5.7, -5.7, 22.25], [-5.7, -7.59, 23.4], [-7.59, -5.69, 26.04], [-7.59, -7.59, 27.17], [-5.68, -5.7, 27.14], [-5.67, -7.6, 28.31], [-7.6, -1.9, 6.65], [-7.6, -3.79, 7.81], [-5.7, -1.9, 7.81], [-5.7, -3.79, 8.96], [-7.59, -1.9, 11.55], [-7.59, -3.8, 12.7], [-5.7, -1.9, 12.7], [-5.7, -3.8, 13.86], [-7.59, -1.9, 16.32], [-7.59, -3.8, 17.47], [-5.7, -1.9, 17.47], [-5.7, -3.8, 18.63], [-7.59, -1.9, 21.09], [-7.59, -3.8, 22.25], [-5.7, -1.9, 22.25], [-5.7, -3.8, 23.4], [-7.59, -1.9, 26.04], [-7.59, -3.79, 27.2], [-5.68, -1.9, 27.15], [-5.65, -3.8, 28.31], [-3.8, -9.49, 6.65], [-3.8, -11.39, 7.81], [-9.5, -9.49, 7.81], [-9.5, -11.39, 8.96], [-3.8, -9.49, 11.55], [-3.8, -11.39, 12.7], [-9.49, -9.49, 12.7], [-9.49, -11.39, 13.86], [-3.8, -9.49, 16.32], [-3.8, -11.39, 17.47], [-9.49, -9.49, 17.47], [-9.49, -11.39, 18.63], [-3.8, -9.49, 21.09], [-3.8, -11.39, 22.25], [-9.49, -9.49, 22.25], [-9.49, -11.39, 23.4], [-3.8, -9.51, 26.0], [-3.8, -11.4, 27.15], [-9.5, -9.5, 27.14], [-9.48, -11.39, 28.31], [-3.8, -5.69, 6.65], [-3.8, -7.59, 7.81], [-1.9, -5.69, 7.81], [-1.9, -7.59, 8.96], [-3.8, -5.7, 11.55], [-3.8, -7.59, 12.7], [-1.9, -5.7, 12.7], [-1.9, -7.59, 13.86], [-3.8, -5.7, 16.32], [-3.8, -7.59, 17.47], [-1.9, -5.7, 17.47], [-1.9, -7.59, 18.63], [-3.8, -5.7, 21.09], [-3.8, -7.59, 22.25], [-1.9, -5.7, 22.25], [-1.9, -7.59, 23.4], [-3.79, -5.71, 25.99], [-3.79, -7.6, 27.11], [-1.91, -5.7, 27.15], [-1.92, -7.6, 28.31], [-3.8, -1.9, 6.65], [-3.8, -3.79, 7.81], [-1.9, -1.9, 7.81], [-1.9, -3.79, 8.96], [-3.8, -1.9, 11.55], [-3.8, -3.8, 12.7], [-1.9, -1.9, 12.7], [-1.9, -3.8, 13.86], [-3.8, -1.9, 16.32], [-3.8, -3.8, 17.47], [-1.9, -1.9, 17.47], [-1.9, -3.8, 18.63], [-3.8, -1.9, 21.09], [-3.8, -3.8, 22.25], [-1.9, -1.9, 22.25], [-1.9, -3.8, 23.4], [-3.79, -1.91, 25.98], [-3.79, -3.8, 27.1], [-1.91, -1.9, 27.15], [-1.93, -3.8, 28.32], [-7.6, -13.29, 6.65], [-7.6, -15.19, 7.81], [-5.7, -13.29, 7.81], [-5.7, -15.19, 8.96], [-7.59, -13.29, 11.55], [-3.8, 0.0, 12.7], [-5.7, -13.29, 12.7], [-1.9, 0.0, 13.86], [-7.59, -13.29, 16.32], [-3.8, 0.0, 17.47], [-5.7, -13.29, 17.47], [-1.9, 0.0, 18.63], [-7.59, -13.29, 21.09], [-3.8, 0.0, 22.25], [-5.7, -13.29, 22.25], [-1.9, 0.0, 23.4], [-7.59, -13.29, 25.99], [-3.79, -0.0, 27.1], [-5.7, -13.29, 27.14], [-1.93, -0.0, 28.31], [-3.8, -13.29, 6.65], [-3.8, -15.19, 7.81], [-9.5, -13.29, 7.81], [-9.5, -15.19, 8.96], [-3.8, -13.29, 11.55], [0.0, 0.0, 12.7], [-9.49, -13.29, 12.7], [-5.7, 0.0, 13.86], [-3.8, -13.29, 16.32], [0.0, 0.0, 17.47], [-9.49, -13.29, 17.47], [-5.7, 0.0, 18.63], [-3.8, -13.29, 21.09], [0.0, 0.0, 22.25], [-9.49, -13.29, 22.25], [-5.7, 0.0, 23.4], [-3.79, -13.31, 26.03], [-7.59, -0.0, 27.19], [-9.48, -13.29, 27.14], [-5.66, -0.0, 28.31], [-3.84, -10.44, 41.35], [-2.57, -8.28, 39.98], [-8.89, -10.45, 38.02], [-7.61, -8.28, 36.41], [-2.54, -8.29, 34.8], [-8.88, -10.48, 32.84], [-7.59, -8.35, 31.5], [-7.64, -12.61, 41.35], [-6.37, -10.45, 39.98], [-5.09, -12.62, 38.02], [-3.82, -10.45, 36.41], [-6.33, -10.44, 34.8], [-5.09, -12.61, 32.84], [-3.79, -10.39, 31.48], [-3.84, -1.77, 41.35], [-6.37, -14.78, 39.98], [-1.29, -1.77, 38.02], [-3.82, -14.79, 36.41], [-6.32, -14.79, 34.8], [-1.3, -1.78, 32.83], [-3.79, -14.76, 31.51], [-3.84, -14.78, 41.35], [-10.16, -12.62, 39.98], [-8.89, -14.79, 38.02], [-7.61, -12.62, 36.41], [-10.15, -12.63, 34.81], [-8.87, -14.82, 32.83], [-7.59, -12.69, 31.46], [-3.84, -6.11, 41.35], [-2.57, -3.94, 39.98], [-8.89, -6.11, 38.02], [-7.61, -3.94, 36.41], [-2.52, -3.95, 34.8], [-8.89, -6.13, 32.84], [-7.59, -3.97, 31.53], [-7.64, -3.94, 41.35], [-6.37, -1.77, 39.98], [-5.09, -3.94, 38.02], [-3.82, -1.77, 36.41], [-6.36, -1.78, 34.82], [-5.06, -3.94, 32.83], [-3.8, -1.8, 31.44], [-7.64, -8.28, 41.35], [-6.37, -6.11, 39.98], [-5.09, -8.28, 38.02], [-3.82, -6.11, 36.41], [-6.36, -6.11, 34.81], [-5.07, -8.26, 32.82], [-3.8, -6.07, 31.44]], "relaxed_positions_A": [[-7.6, -9.49, 6.65], [-7.6, -11.39, 7.81], [-5.7, -9.49, 7.81], [-5.7, -11.39, 8.96], [-7.59, -9.49, 11.55], [-7.59, -11.39, 12.7], [-5.7, -9.49, 12.7], [-5.7, -11.39, 13.86], [-7.59, -9.49, 16.32], [-7.59, -11.39, 17.47], [-5.7, -9.49, 17.47], [-5.7, -11.39, 18.63], [-7.59, -9.49, 21.09], [-7.59, -11.39, 22.25], [-5.7, -9.49, 22.25], [-5.7, -11.39, 23.4], [-7.59, -9.49, 25.97], [-7.59, -11.39, 27.1], [-5.69, -9.49, 27.11], [-5.7, -11.39, 28.27], [-7.6, -5.69, 6.65], [-7.6, -7.59, 7.81], [-5.7, -5.69, 7.81], [-5.7, -7.59, 8.96], [-7.59, -5.7, 11.55], [-7.59, -7.59, 12.7], [-5.7, -5.7, 12.7], [-5.7, -7.59, 13.86], [-7.59, -5.7, 16.32], [-7.59, -7.59, 17.47], [-5.7, -5.7, 17.47], [-5.7, -7.59, 18.63], [-7.59, -5.7, 21.09], [-7.59, -7.59, 22.25], [-5.7, -5.7, 22.25], [-5.7, -7.59, 23.4], [-7.59, -5.69, 25.98], [-7.59, -7.59, 27.13], [-5.69, -5.7, 27.11], [-5.68, -7.59, 28.27], [-7.6, -1.9, 6.65], [-7.6, -3.79, 7.81], [-5.7, -1.9, 7.81], [-5.7, -3.79, 8.96], [-7.59, -1.9, 11.55], [-7.59, -3.8, 12.7], [-5.7, -1.9, 12.7], [-5.7, -3.8, 13.86], [-7.59, -1.9, 16.32], [-7.59, -3.8, 17.47], [-5.7, -1.9, 17.47], [-5.7, -3.8, 18.63], [-7.59, -1.9, 21.09], [-7.59, -3.8, 22.25], [-5.7, -1.9, 22.25], [-5.7, -3.8, 23.4], [-7.59, -1.9, 25.99], [-7.59, -3.8, 27.15], [-5.68, -1.9, 27.1], [-5.66, -3.8, 28.27], [-3.8, -9.49, 6.65], [-3.8, -11.39, 7.81], [-9.5, -9.49, 7.81], [-9.5, -11.39, 8.96], [-3.8, -9.49, 11.55], [-3.8, -11.39, 12.7], [-9.49, -9.49, 12.7], [-9.49, -11.39, 13.86], [-3.8, -9.49, 16.32], [-3.8, -11.39, 17.47], [-9.49, -9.49, 17.47], [-9.49, -11.39, 18.63], [-3.8, -9.49, 21.09], [-3.8, -11.39, 22.25], [-9.49, -9.49, 22.25], [-9.49, -11.39, 23.4], [-3.8, -9.5, 25.96], [-3.8, -11.4, 27.11], [-9.49, -9.49, 27.11], [-9.49, -11.39, 28.27], [-3.8, -5.69, 6.65], [-3.8, -7.59, 7.81], [-1.9, -5.69, 7.81], [-1.9, -7.59, 8.96], [-3.8, -5.7, 11.55], [-3.8, -7.59, 12.7], [-1.9, -5.7, 12.7], [-1.9, -7.59, 13.86], [-3.8, -5.7, 16.32], [-3.8, -7.59, 17.47], [-1.9, -5.7, 17.47], [-1.9, -7.59, 18.63], [-3.8, -5.7, 21.09], [-3.8, -7.59, 22.25], [-1.9, -5.7, 22.25], [-1.9, -7.59, 23.4], [-3.79, -5.7, 25.94], [-3.79, -7.6, 27.08], [-1.91, -5.7, 27.11], [-1.91, -7.6, 28.27], [-3.8, -1.9, 6.65], [-3.8, -3.79, 7.81], [-1.9, -1.9, 7.81], [-1.9, -3.79, 8.96], [-3.8, -1.9, 11.55], [-3.8, -3.8, 12.7], [-1.9, -1.9, 12.7], [-1.9, -3.8, 13.86], [-3.8, -1.9, 16.32], [-3.8, -3.8, 17.47], [-1.9, -1.9, 17.47], [-1.9, -3.8, 18.63], [-3.8, -1.9, 21.09], [-3.8, -3.8, 22.25], [-1.9, -1.9, 22.25], [-1.9, -3.8, 23.4], [-3.79, -1.9, 25.94], [-3.79, -3.8, 27.07], [-1.91, -1.9, 27.11], [-1.93, -3.8, 28.28], [-7.6, -13.29, 6.65], [-7.6, -15.19, 7.81], [-5.7, -13.29, 7.81], [-5.7, -15.19, 8.96], [-7.59, -13.29, 11.55], [-3.8, 0.0, 12.7], [-5.7, -13.29, 12.7], [-1.9, 0.0, 13.86], [-7.59, -13.29, 16.32], [-3.8, 0.0, 17.47], [-5.7, -13.29, 17.47], [-1.9, 0.0, 18.63], [-7.59, -13.29, 21.09], [-3.8, 0.0, 22.25], [-5.7, -13.29, 22.25], [-1.9, 0.0, 23.4], [-7.59, -13.28, 25.95], [-3.79, 0.0, 27.07], [-5.7, -13.29, 27.11], [-1.92, -0.0, 28.27], [-3.8, -13.29, 6.65], [-3.8, -15.19, 7.81], [-9.5, -13.29, 7.81], [-9.5, -15.19, 8.96], [-3.8, -13.29, 11.55], [0.0, 0.0, 12.7], [-9.49, -13.29, 12.7], [-5.7, 0.0, 13.86], [-3.8, -13.29, 16.32], [0.0, 0.0, 17.47], [-9.49, -13.29, 17.47], [-5.7, 0.0, 18.63], [-3.8, -13.29, 21.09], [0.0, 0.0, 22.25], [-9.49, -13.29, 22.25], [-5.7, 0.0, 23.4], [-3.8, -13.3, 25.98], [-7.59, -0.01, 27.14], [-9.48, -13.29, 27.11], [-5.67, -0.0, 28.27], [-3.87, -10.47, 41.29], [-2.6, -8.3, 39.92], [-8.92, -10.47, 37.96], [-7.64, -8.3, 36.35], [-2.54, -8.3, 34.76], [-8.88, -10.47, 32.81], [-7.58, -8.32, 31.47], [-7.67, -12.64, 41.29], [-6.4, -10.47, 39.92], [-5.12, -12.64, 37.96], [-3.84, -10.47, 36.35], [-6.34, -10.45, 34.76], [-5.09, -12.63, 32.81], [-3.79, -10.41, 31.46], [-3.87, -1.79, 41.29], [-6.4, -14.81, 39.92], [-1.32, -1.79, 37.96], [-3.84, -14.81, 36.35], [-6.34, -14.79, 34.75], [-1.3, -1.78, 32.8], [-3.78, -14.76, 31.48], [-3.87, -14.81, 41.29], [-10.19, -12.64, 39.92], [-8.92, -14.81, 37.96], [-7.64, -12.64, 36.35], [-10.14, -12.64, 34.76], [-8.86, -14.81, 32.82], [-7.59, -12.66, 31.45], [-3.87, -6.13, 41.29], [-2.6, -3.96, 39.92], [-8.92, -6.13, 37.96], [-7.64, -3.96, 36.35], [-2.54, -3.96, 34.75], [-8.89, -6.12, 32.81], [-7.58, -3.95, 31.49], [-7.67, -3.96, 41.29], [-6.4, -1.79, 39.92], [-5.12, -3.96, 37.96], [-3.84, -1.79, 36.35], [-6.35, -1.78, 34.76], [-5.06, -3.95, 32.82], [-3.8, -1.78, 31.43], [-7.67, -8.3, 41.29], [-6.4, -6.13, 39.92], [-5.12, -8.3, 37.96], [-3.84, -6.13, 36.35], [-6.35, -6.11, 34.77], [-5.07, -8.29, 32.82], [-3.79, -6.09, 31.44]], "largest_force_eV_per_A": 0.023}, "notes_on_the_results": {"warnings": ["r²SCAN all but closes SnO's gap, so its edges are less sure."]}, "run_times": ["structure search with the learned potential PET-MAD and D3 (209 atoms): 371 s on 16 vCPUs (Intel Xeon).", "r²SCAN+rVV10 potentials and edges of a bulk crystal in our DFT code (4 atoms): 7 s on 16 vCPUs (Intel Xeon).", "HSE06 band edges of a bulk crystal in our DFT code (4 atoms): 8 s on 16 vCPUs (AMD EPYC).", "r²SCAN+rVV10 relaxation of a slab in our DFT code, 3 runs (49 to 209 atoms): 36 to 621 s each on 16 vCPUs (AMD EPYC).", "r²SCAN+rVV10 single point of a slab in our DFT code (209 atoms): 194 s on 60 vCPUs (AMD EPYC).", "r²SCAN+rVV10 single point of a slab in our DFT code, 2 runs (49 to 160 atoms): 14 to 383 s each on 16 vCPUs (AMD EPYC, Intel Xeon)."]}